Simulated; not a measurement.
{"material": "P6₃/mmc Be(0001) on Pmc2₁ ScAlN₂(010) [wurtzite (10-10)]", "family": "metals on semiconductors and insulators", "design": {"substrate": "ScAlN2", "film": "Be", "fit": 1}, "method": "One abrupt interface between two stoichiometric slabs in vacuum, at 0 K, with the film strained to the substrate. Indices are on the axes of each space group's standard setting. Each crystal was relaxed beforehand in r²SCAN+rVV10 in VASP. The learned potential PET-MAD ranked its faces and endings, and with D3 chose the arrangement, and but for magnetic metals and some other magnets set the film's thinning and inner displacements and each slab's far face, which DFT holds as they are. r²SCAN+rVV10 in our DFT code (PAW, 480 eV, dipole correction) relaxed up to 6 Å on each side of the interface, and the same atoms of each slab alone, for up to three pairs of endings. The values are those of the pair with the highest work of separation less the cost of its two cuts, which is the potential's less what the bare slabs gain in DFT. Band edges are those of the unstrained bulk crystals in HSE06, plus any spin–orbit shift from r²SCAN in VASP, lined up by the atoms' potentials in each slab's middle, and followed to the interface along any field there.", "check_against_measurements": {"summary": "The barriers were compared with published measurements on 249 pairs, whatever face was measured and with a pair's two barriers related by its measured gap, and were 0.45 eV off for electrons and 0.53 for holes (root mean square), with the largest misses on wide gaps. Their differences between two substrates under one metal beat predicting none, though for electrons only narrowly without the gaps of over 5 eV, but those between two metals on one substrate didn't: they were 0.44 eV off against 0.38, though 70% of those measured at 0.2 eV or more had the right sign. The works were compared with those of 62 pairs, mostly from liquid drops on ceramics or glass and then raised by 28% (the median by which the solid metals' calculated surface energies exceed their liquids' measured surface tensions), and were 0.76 J/m² too high on average, most of all on nitrides, SiC and diamond, and their differences were worse than predicting none (1.04 against 0.54 J/m²). The dipole is unchecked. Where two metals' barriers were calculated to differ by 0.65 eV or more, the measured difference was typically a third of that, so a ranking of metals is the calculation's, and may not hold in real contacts. The 25 electron barriers that were calculated at 0.6 eV or less, with 1.5 eV or more for holes, were 0.5 eV too low on average. About a fifth of the library was added after this comparison: most of its magnets, ordered alloys and semimetals, every crystal of over 24 atoms, and those with Pr, Nd or a noble gas. Eleven electron barriers with those metals, seven of them Cr's, were then 0.77 eV off, or 0.43 without Cr on BN, which was 2.2 eV too low. Three more were stopped unfinished.", "properties": {"electron barrier": {"bar": "missed, with an error in a change of substrate of 0.63 eV, against a bar of 0.40 and 1.31 for predicting no change", "least_change_taken_as_resolved": "0.65 eV"}, "hole barrier": {"bar": "missed, with an error in a change of substrate of 0.80 eV, against a bar of 0.40 and 1.71 for predicting no change", "least_change_taken_as_resolved": "0.8 eV"}}, "failed": {"a barrier's change between two metals on one substrate": "an error of 0.44 eV, against a bar of 0.40 and 0.38 for predicting no change", "work of separation": "an error in a change of 1.04 J/m², against a bar of 0.45 and 0.54 for predicting no change"}}, "known_limit": "Against measurements of liquid metals on crystals with a gap, this method's works of separation did worse than predicting no change. They are those of ideal, clean faces, and can be many times the measured ones, above all on diamond, SiC and nitrides.", "warnings": ["Under this face, ScAlN₂'s ordered cell has planes with unlike shares of Sc and Al, where a random alloy's are alike. So its bare levels and the values belong to this ordering and ending, and needn't be the alloy's.", "ScAlN₂ is a small ordered cell, which stands for a crystal whose mixed atoms are usually disordered. Its gap and band edges may differ from a random one's by a few tenths of an eV.", "Nothing tests how far the two crystals would react in time, or whether this interface could be grown. Other faces, endings or oxygen contents can give very different values."], "caution": "Some of these results are doubtful; see the notes after them.", "substrate": {"formula": "ScAlN2", "space_group": "Pmc2_1", "lattice_lengths_A": [3.322, 5.916, 4.934], "face": "(010)", "cells_in_the_ending": 1, "outer_planes_before_relaxing": "ScN, AlN at 1.0 Å, AlN at 2.8 Å", "on_the_relaxed_bare_face": "each element's outermost atom lies at a depth of 0.0 Å for Sc, 0.0 Å for N and 0.9 Å for Al", "hse06_gap_eV": 4.21, "r2scan_rvv10_gap_without_spin_orbit_coupling_eV": 3.37, "spin_orbit_coupling_included": false, "bare_ionisation_energy_eV": 4.51, "bare_electron_affinity_eV": 0.3}, "film": {"formula": "Be", "space_group": "P6_3/mmc", "lattice_lengths_A": [2.261, 2.261, 3.574], "face": "(0001)", "cells_in_the_ending": 1, "outer_planes_before_relaxing": "Be, Be at 1.8 Å", "note": "The lattice lengths are the unstrained crystal's, and the bare levels the strained film's.", "bare_work_function_eV": 5.44}, "fit": "11 cells of Be(0001) on 3 of ScAlN₂(010), with [5-4-10] along [10-1], in 49.2 Å² and 162 atoms; the film is strained by +1.6% and −0.6% in the plane and +0.1% along its normal", "values": {"electron_barrier_eV": 2.22, "hole_barrier_eV": 1.99, "work_of_separation_J_per_m2": 2.3, "shortest_distance_across_A": 1.58, "interface_dipole_eV": 2.91}, "standard_errors": {}, "definitions": {"electron_barrier_eV": "The substrate's conduction edge less the Fermi level.", "hole_barrier_eV": "The Fermi level less the substrate's valence edge.", "work_of_separation_J_per_m2": "The energy to part the interface into two relaxed slabs, with the film still strained.", "shortest_distance_across_A": "The shortest distance between an atom of the substrate and one of the film.", "interface_dipole_eV": "How far joining raises the film's levels against the substrate's, from where a common vacuum level puts them."}, "search": ["the learned potential PET-MAD, with D3's dispersion, relaxed 32 placings, and has a work of separation of 2.35 J/m² for this one", "ScAlN₂ ends, before relaxing and in one cell of its face, in ScN, AlN at 1.0 Å, AlN at 2.8 Å", "Be ends, before relaxing and in one cell of its face, in Be, Be at 1.8 Å", "ScAlN₂'s indices are on its ordered cell's axes, and its (010) is the (10-10) face of its parent wurtzite"], "other_endings": [], "bonding": "shortest distance across 1.58 Å (Be–N, the film's atom first); contacts within 1.17 times their covalent radii and 0.7 Å of both atoms' shortest: Be–N 6.1 per nm² at 1.58–1.66 Å, Be–Sc 8.1 per nm² at 2.63–2.82 Å", "structure": {"cell_A": [[3.322, 4.934, 0.0], [-6.643, 4.934, 0.0], [0.0, 0.0, 46.08]], "symbols": "Sc N Al N N Al N Sc Sc N Al N N Al N Sc Sc N Al N N Al N Sc Sc N Al N N Al N Sc Sc N Al N N Al N Sc Sc N Al N N Al N Sc Sc N Al N N Al N Sc Sc N Al N N Al N Sc Sc N Al N N Al N Sc Sc N Al N N Al N Sc Sc N Al N N Al N Sc Sc N Al N N Al N Sc Be Be Be Be Be Be Be Be Be Be Be Be Be Be Be Be Be Be Be Be Be Be Be Be Be Be Be Be Be Be Be Be Be Be Be Be Be Be Be Be Be Be Be Be Be Be Be Be Be Be Be Be Be Be Be Be Be Be Be Be Be Be Be Be Be Be", "substrate_atoms": 96, "positions_from_the_learned_potential_A": [[-3.33, 4.9, 6.55], [-3.33, 7.8, 6.57], [-1.67, 7.37, 7.41], [-1.67, 5.45, 7.56], [-1.67, 7.9, 9.23], [-4.99, 4.84, 9.35], [-3.33, 5.24, 10.25], [-3.33, 7.41, 10.3], [-3.32, 4.94, 12.37], [-3.32, 7.71, 12.42], [-1.66, 7.31, 13.34], [-1.66, 5.43, 13.46], [-1.66, 7.9, 15.11], [-4.98, 4.84, 15.23], [-3.32, 5.24, 16.16], [-3.32, 7.4, 16.21], [-3.32, 4.94, 18.28], [-3.32, 7.71, 18.33], [-1.66, 7.31, 19.26], [-1.66, 5.43, 19.38], [-1.66, 7.9, 21.03], [-4.98, 4.84, 21.15], [-3.32, 5.24, 22.08], [-3.32, 7.4, 22.12], [-3.32, 4.94, 24.17], [-3.31, 7.72, 24.25], [-1.64, 7.32, 25.17], [-1.66, 5.44, 25.26], [-1.59, 7.95, 26.94], [-4.92, 4.91, 27.05], [-3.26, 5.41, 27.91], [-3.29, 7.6, 28.02], [-3.33, 9.84, 6.55], [-0.01, 2.86, 6.57], [-4.99, 7.37, 7.41], [-4.99, 5.45, 7.56], [1.66, 2.97, 9.23], [1.66, 4.84, 9.35], [-0.0, 0.31, 10.25], [-0.0, 2.47, 10.3], [-0.0, 0.0, 12.37], [-0.0, 2.77, 12.42], [-4.98, 7.31, 13.34], [-4.98, 5.43, 13.46], [1.66, 2.96, 15.11], [1.66, 4.84, 15.23], [-0.0, 0.31, 16.16], [-0.0, 2.47, 16.21], [-0.0, 0.0, 18.28], [-0.0, 2.77, 18.33], [-4.98, 7.31, 19.26], [-4.98, 5.43, 19.38], [1.66, 2.96, 21.03], [1.66, 4.84, 21.15], [-0.0, 0.31, 22.08], [-0.0, 2.47, 22.12], [-6.63, 4.94, 24.18], [-0.01, 2.77, 24.25], [-4.98, 7.32, 25.15], [-4.97, 5.44, 25.27], [1.65, 2.96, 26.93], [1.64, 4.84, 27.03], [0.01, 0.28, 27.94], [-0.01, 2.48, 28.01], [-0.01, 4.9, 6.55], [-3.33, 2.86, 6.57], [-1.67, 2.43, 7.41], [1.65, 5.45, 7.56], [-1.67, 2.97, 9.23], [-1.67, 4.84, 9.35], [-0.0, 5.24, 10.25], [-3.33, 2.47, 10.3], [-0.0, 4.94, 12.37], [-3.32, 2.77, 12.42], [-1.66, 2.38, 13.34], [1.66, 5.43, 13.46], [-1.66, 2.96, 15.11], [-1.66, 4.84, 15.23], [-0.0, 5.24, 16.16], [-3.32, 2.47, 16.21], [-0.0, 4.94, 18.28], [-3.32, 2.77, 18.33], [-1.66, 2.38, 19.26], [1.66, 5.43, 19.38], [-1.66, 2.96, 21.03], [-1.66, 4.84, 21.15], [-0.0, 5.24, 22.08], [-3.32, 2.47, 22.12], [0.0, 4.93, 24.17], [-3.32, 2.78, 24.24], [-1.67, 2.37, 25.15], [1.66, 5.42, 25.27], [-1.71, 2.93, 26.95], [-1.69, 4.82, 27.0], [-0.05, 5.16, 27.93], [-0.02, 7.34, 28.09], [-2.2, 6.82, 39.53], [-0.9, 6.95, 37.7], [-2.2, 6.82, 35.92], [-0.9, 6.97, 34.15], [-2.19, 6.82, 32.4], [-0.97, 6.83, 30.61], [-1.9, 4.57, 39.53], [-0.6, 4.71, 37.7], [-1.9, 4.58, 35.92], [-0.6, 4.72, 34.1], [-1.86, 4.62, 32.24], [-0.26, 4.85, 29.52], [-3.71, 3.23, 39.53], [-2.41, 3.36, 37.7], [-3.71, 3.23, 35.92], [-2.4, 3.37, 34.14], [-3.71, 3.24, 32.35], [-2.45, 3.3, 30.55], [0.21, 3.68, 39.53], [1.52, 3.81, 37.7], [0.21, 3.68, 35.92], [1.52, 3.8, 34.15], [0.23, 3.7, 32.36], [1.55, 3.78, 30.52], [-1.6, 2.33, 39.53], [-0.3, 2.46, 37.7], [-1.6, 2.33, 35.92], [-0.29, 2.47, 34.15], [-1.58, 2.36, 32.36], [-0.34, 2.56, 30.61], [-0.09, 5.92, 39.53], [1.21, 6.05, 37.7], [-0.09, 5.92, 35.92], [1.22, 6.06, 34.14], [-0.07, 5.94, 32.36], [1.28, 6.09, 30.57], [-4.32, 7.71, 39.53], [-3.01, 7.85, 37.7], [-4.32, 7.72, 35.92], [-3.01, 7.84, 34.15], [-4.33, 7.7, 32.36], [-3.06, 7.75, 30.63], [0.51, 1.43, 39.53], [-4.82, 6.5, 37.7], [0.51, 1.44, 35.92], [-4.83, 6.5, 34.14], [0.49, 1.45, 32.34], [-4.88, 6.49, 30.52], [2.02, 5.02, 39.53], [0.01, 0.22, 37.7], [2.02, 5.02, 35.92], [0.0, 0.22, 34.09], [2.02, 5.01, 32.33], [-0.01, 0.18, 29.6], [-4.02, 5.47, 39.53], [-2.71, 5.6, 37.7], [-4.02, 5.47, 35.92], [-2.72, 5.59, 34.09], [-4.02, 5.47, 32.27], [-3.04, 5.39, 29.51], [-2.51, 9.06, 39.53], [-4.52, 4.26, 37.7], [-2.51, 9.06, 35.92], [-4.53, 4.26, 34.14], [-2.52, 9.05, 32.33], [-4.57, 4.13, 30.53]], "relaxed_positions_A": [[-3.33, 4.9, 6.55], [-3.33, 7.8, 6.57], [-1.67, 7.37, 7.41], [-1.67, 5.45, 7.56], [-1.67, 7.9, 9.23], [-4.99, 4.84, 9.35], [-3.33, 5.24, 10.25], [-3.33, 7.41, 10.3], [-3.32, 4.94, 12.37], [-3.32, 7.71, 12.42], [-1.66, 7.31, 13.34], [-1.66, 5.43, 13.46], [-1.66, 7.9, 15.11], [-4.98, 4.84, 15.23], [-3.32, 5.24, 16.16], [-3.32, 7.4, 16.21], [-3.32, 4.94, 18.28], [-3.32, 7.71, 18.33], [-1.66, 7.31, 19.26], [-1.66, 5.43, 19.38], [-1.66, 7.9, 21.03], [-4.98, 4.84, 21.15], [-3.32, 5.24, 22.08], [-3.32, 7.4, 22.12], [-3.32, 4.94, 24.18], [-3.31, 7.72, 24.24], [-1.65, 7.32, 25.18], [-1.66, 5.43, 25.25], [-1.6, 7.93, 26.95], [-4.94, 4.89, 27.03], [-3.28, 5.4, 27.86], [-3.3, 7.58, 28.04], [-3.33, 9.84, 6.55], [-0.01, 2.86, 6.57], [-4.99, 7.37, 7.41], [-4.99, 5.45, 7.56], [1.66, 2.97, 9.23], [1.66, 4.84, 9.35], [-0.0, 0.31, 10.25], [-0.0, 2.47, 10.3], [0.0, 0.0, 12.37], [0.0, 2.77, 12.42], [-4.98, 7.31, 13.34], [-4.98, 5.43, 13.46], [1.66, 2.96, 15.11], [1.66, 4.84, 15.23], [0.0, 0.31, 16.16], [0.0, 2.47, 16.21], [0.0, 0.0, 18.28], [0.0, 2.77, 18.33], [-4.98, 7.31, 19.26], [-4.98, 5.43, 19.38], [1.66, 2.96, 21.03], [1.66, 4.84, 21.15], [0.0, 0.31, 22.08], [0.0, 2.47, 22.12], [-6.64, 4.94, 24.19], [-0.01, 2.78, 24.24], [-4.98, 7.31, 25.16], [-4.98, 5.44, 25.26], [1.64, 2.95, 26.93], [1.64, 4.84, 27.02], [-0.0, 0.28, 27.93], [-0.01, 2.46, 28.04], [-0.01, 4.9, 6.55], [-3.33, 2.86, 6.57], [-1.67, 2.43, 7.41], [1.65, 5.45, 7.56], [-1.67, 2.97, 9.23], [-1.67, 4.84, 9.35], [-0.0, 5.24, 10.25], [-3.33, 2.47, 10.3], [0.0, 4.94, 12.37], [-3.32, 2.77, 12.42], [-1.66, 2.38, 13.34], [1.66, 5.43, 13.46], [-1.66, 2.96, 15.11], [-1.66, 4.84, 15.23], [0.0, 5.24, 16.16], [-3.32, 2.47, 16.21], [0.0, 4.94, 18.28], [-3.32, 2.77, 18.33], [-1.66, 2.38, 19.26], [1.66, 5.43, 19.38], [-1.66, 2.96, 21.03], [-1.66, 4.84, 21.15], [0.0, 5.24, 22.08], [-3.32, 2.47, 22.12], [0.0, 4.93, 24.18], [-3.32, 2.78, 24.23], [-1.67, 2.37, 25.17], [1.66, 5.43, 25.26], [-1.7, 2.93, 26.96], [-1.68, 4.83, 27.0], [-0.04, 5.21, 27.89], [-0.0, 7.38, 28.13], [-2.2, 6.81, 39.67], [-0.89, 6.94, 37.84], [-2.2, 6.81, 36.06], [-0.9, 6.95, 34.28], [-2.17, 6.83, 32.51], [-0.97, 6.79, 30.71], [-1.9, 4.56, 39.67], [-0.59, 4.7, 37.84], [-1.9, 4.57, 36.06], [-0.58, 4.71, 34.23], [-1.84, 4.61, 32.38], [-0.04, 4.89, 29.46], [-3.71, 3.22, 39.67], [-2.4, 3.35, 37.84], [-3.71, 3.22, 36.06], [-2.39, 3.36, 34.27], [-3.68, 3.26, 32.46], [-2.47, 3.27, 30.63], [0.22, 3.67, 39.67], [1.52, 3.8, 37.84], [0.22, 3.67, 36.06], [1.53, 3.79, 34.27], [0.25, 3.69, 32.46], [1.58, 3.78, 30.58], [-1.59, 2.32, 39.67], [-0.29, 2.46, 37.84], [-1.59, 2.32, 36.06], [-0.29, 2.47, 34.27], [-1.57, 2.37, 32.44], [-0.34, 2.59, 30.64], [-0.08, 5.91, 39.67], [1.22, 6.04, 37.84], [-0.08, 5.91, 36.06], [1.23, 6.06, 34.27], [-0.05, 5.96, 32.47], [1.32, 6.06, 30.67], [-4.31, 7.7, 39.67], [-3.01, 7.84, 37.84], [-4.31, 7.71, 36.06], [-3.02, 7.83, 34.28], [-4.33, 7.68, 32.44], [-3.07, 7.65, 30.68], [0.52, 1.42, 39.67], [-4.82, 6.49, 37.84], [0.52, 1.43, 36.06], [-4.84, 6.49, 34.26], [0.47, 1.43, 32.43], [-4.95, 6.46, 30.56], [2.03, 5.01, 39.67], [0.01, 0.21, 37.84], [2.03, 5.02, 36.06], [0.01, 0.21, 34.21], [2.01, 5.0, 32.47], [-0.03, 0.19, 29.58], [-4.01, 5.46, 39.67], [-2.7, 5.6, 37.84], [-4.01, 5.46, 36.06], [-2.73, 5.58, 34.22], [-4.03, 5.47, 32.37], [-3.29, 5.28, 29.44], [-2.5, 9.05, 39.67], [-4.52, 4.25, 37.84], [-2.5, 9.05, 36.06], [-4.54, 4.25, 34.26], [-2.53, 9.04, 32.42], [-4.61, 4.07, 30.6]], "largest_force_eV_per_A": 0.028}, "notes_on_the_results": {"warnings": ["The joined cell has rearranged, moving an atom of Be in Be by 1.4 Å, and another search could end elsewhere.", "The crystals have begun to react or mix, and the values include that. These atoms have lost at least half of their shortest bonds to their own crystal, and are bonded to the other: 2 Be of Be (from Be to N)."]}, "run_times": ["structure search with the learned potential PET-MAD and D3 (162 atoms): 390 s on 16 vCPUs (AMD EPYC).", "r²SCAN+rVV10 potentials and edges of a bulk crystal in our DFT code (8 atoms): 4 s on 16 vCPUs (AMD EPYC).", "HSE06 band edges of a bulk crystal in our DFT code (8 atoms): 5 s on 16 vCPUs (AMD EPYC).", "r²SCAN+rVV10 relaxation of a slab in our DFT code, 3 runs (66 to 162 atoms): 40 to 524 s each on 16 vCPUs (Intel Xeon).", "r²SCAN+rVV10 single point of a slab in our DFT code, 3 runs (66 to 162 atoms): 33 to 374 s each on 16 vCPUs (Intel Xeon)."]}